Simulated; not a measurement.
{"material": "P2₁3 RuSi(100) on P6₃mc GaN(10-10)", "family": "junctions of semiconductors and insulators", "design": {"substrate": "GaN", "film": "RuSi", "fit": 1}, "method": "One abrupt interface between two stoichiometric slabs in vacuum, at 0 K, with the film strained to the substrate. Indices are on the axes of each space group's standard setting. Each crystal was relaxed beforehand in r²SCAN+rVV10 in VASP. The learned potential PET-MAD ranked its faces and endings, and with D3 chose the arrangement, and but for magnetic metals and some other magnets set the film's thinning and inner displacements and each slab's far face, which DFT holds as they are. r²SCAN+rVV10 in our DFT code (PAW, 480 eV, dipole correction) relaxed up to 6 Å on each side of the interface, and the same atoms of each slab alone, for up to three pairs of endings. The values are those of the pair with the highest work of separation less the cost of its two cuts, which is the potential's less what the bare slabs gain in DFT. Band edges are those of the unstrained bulk crystals in HSE06, plus any spin–orbit shift from r²SCAN in VASP, lined up by the atoms' potentials in each slab's middle, and followed to the interface along any field there.", "check_against_measurements": {"summary": "The valence offsets were compared with published measurements on 103 pairs, whatever face was measured, and the conduction offsets on 40, many of them derived from measured gaps. They were 0.91 and 0.93 eV off (root mean square). Half of the valence offsets were within 0.38 eV, but 19 missed by over 1 eV, and the worst by 3.9 eV. Sorted afterwards, those with a face that is said to be made neutral by a partly filled plane, or with a warning of a field, did no better than predicting no change, and those with a gap of over 6 eV were about 1.2 eV off. The work and the dipole are unchecked. About a fifth of the library was added after this comparison: most of its magnets, ordered alloys and semimetals, every crystal of over 24 atoms, and those with Pr, Nd or a noble gas.", "properties": {"valence offset": {"bar": "missed, with a mean error in a change of 0.92 eV, against a bar of 0.35 and 1.76 for predicting no change", "least_change_taken_as_resolved": "0.95 eV"}, "conduction offset": {"bar": "missed, with a mean error in a change of 0.70 eV, against a bar of 0.35 and 1.42 for predicting no change", "least_change_taken_as_resolved": "0.95 eV"}}}, "warnings": ["Nothing tests how far the two crystals would react in time, or whether this interface could be grown. Other faces, endings or oxygen contents can give very different values."], "caution": "Some of these results are doubtful; see the notes after them.", "substrate": {"formula": "GaN", "space_group": "P6_3mc", "lattice_lengths_A": [3.182, 3.182, 5.183], "face": "(10-10)", "cells_in_the_ending": 1, "outer_planes_before_relaxing": "GaN, GaN at 0.9 Å, GaN at 2.8 Å", "on_the_relaxed_bare_face": "each element's outermost atom lies at a depth of 0.0 Å for N and 0.2 Å for Ga", "hse06_gap_eV": 3.2, "r2scan_rvv10_gap_without_spin_orbit_coupling_eV": 2.32, "spin_orbit_coupling_included": true, "bare_ionisation_energy_eV": 6.54, "bare_electron_affinity_eV": 3.34}, "film": {"formula": "RuSi", "space_group": "P2_13", "lattice_lengths_A": [4.701, 4.701, 4.701], "face": "(100)", "cells_in_the_ending": 1, "outer_planes_before_relaxing": "RuSi, RuSi at 1.1 Å, RuSi at 2.4 Å", "on_the_relaxed_bare_face": "each element's outermost atom lies at a depth of 0.0 Å for Si and 0.2 Å for Ru", "note": "The lattice lengths are the unstrained crystal's, and the bare levels the strained film's.", "hse06_gap_eV": 0.7, "r2scan_rvv10_gap_without_spin_orbit_coupling_eV": 0.3, "spin_orbit_coupling_included": true, "bare_ionisation_energy_eV": 4.99, "bare_electron_affinity_eV": 4.29}, "fit": "3 cells of RuSi(100) on 4 of GaN(10-10), with [011] along [1-210], in 66.0 Å² and 232 atoms; the film is strained by +3.9% and −4.3% in the plane and +0.4% along its normal", "values": {"valence_offset_eV": 1.48, "conduction_offset_eV": -1.03, "work_of_separation_J_per_m2": 1.97, "shortest_distance_across_A": 1.85, "interface_dipole_eV": -0.07, "alignment": "straddling (type I), with the lower conduction edge in RuSi and the higher valence edge in RuSi"}, "standard_errors": {}, "definitions": {"valence_offset_eV": "The film's valence edge less the substrate's.", "conduction_offset_eV": "The film's conduction edge less the substrate's.", "work_of_separation_J_per_m2": "The energy to part the interface into two relaxed slabs, with the film still strained.", "shortest_distance_across_A": "The shortest distance between an atom of the substrate and one of the film.", "interface_dipole_eV": "How far joining raises the film's levels against the substrate's, from where a common vacuum level puts them."}, "search": ["the learned potential PET-MAD, with D3's dispersion, relaxed 32 placings, and has a work of separation of 2.28 J/m² for this one", "GaN ends, before relaxing and in one cell of its face, in GaN, GaN at 0.9 Å, GaN at 2.8 Å", "RuSi ends, before relaxing and in one cell of its face, in RuSi, RuSi at 1.1 Å, RuSi at 2.4 Å", "RuSi is chiral, and the search may have laid it in either hand"], "other_endings": [], "bonding": "shortest distance across 1.85 Å (Si–N, the film's atom first); contacts within 1.17 times their covalent radii and 0.7 Å of both atoms' shortest: Si–N 3.0 per nm² at 1.85–1.86 Å, Ru–N 3.0 per nm² at 2.15–2.35 Å, Si–Ga 3.0 per nm² at 2.45–2.55 Å, Ru–Ga 7.6 per nm² at 2.46–3.01 Å", "structure": {"cell_A": [[-6.365, 0.0, 0.0], [-3.182, -10.366, 0.0], [0.0, 0.0, 56.0]], "symbols": "Ga N Ga N Ga N Ga N Ga N Ga N Ga N Ga N Ga N Ga N Ga N Ga N Ga N Ga N Ga N Ga N Ga N Ga N Ga N Ga N Ga N Ga N Ga N Ga N Ga N Ga N Ga N Ga N Ga N Ga N Ga N Ga N Ga N Ga N Ga N Ga N Ga N Ga N Ga N Ga N Ga N Ga N Ga N Ga N Ga N Ga N Ga N Ga N Ga N Ga N Ga N Ga N Ga N Ga N Ga N Ga N Ru Si Si Ru Ru Si Si Ru Ru Si Si Ru Ru Si Si Ru Ru Si Si Ru Ru Si Si Ru Ru Si Si Ru Ru Si Si Ru Ru Si Si Ru Ru Si Si Ru Ru Si Si Ru Ru Si Si Ru Ru Si Si Ru Ru Si Si Ru Ru Si Si Ru Ru Si Si Ru Ru Si Si Ru Ru Si Si Ru Ru Si Si Ru Ru Si Si Ru Ru Si Si Ru Ru Si Si Ru Ru Si Si Ru Ru Si Si Ru Ru Si Si Ru Ru Si Si Ru Ru Si Si Ru Ru Si Si Ru Ru Si Si Ru Ru Si Si Ru", "substrate_atoms": 112, "positions_from_the_learned_potential_A": [[-3.18, -0.17, 7.65], [-3.18, -1.96, 7.38], [-4.77, -2.58, 8.19], [-4.77, -4.52, 8.26], [-4.77, -0.02, 10.16], [-4.77, -1.96, 10.11], [-6.36, -2.58, 11.02], [-6.37, -4.54, 11.02], [-3.18, -0.0, 12.86], [-3.18, -1.95, 12.86], [-4.77, -2.59, 13.78], [-4.77, -4.54, 13.78], [-4.77, -0.0, 15.62], [-4.77, -1.95, 15.62], [-6.36, -2.59, 16.54], [-6.36, -4.54, 16.54], [-3.18, -0.0, 18.38], [-3.18, -1.95, 18.38], [-4.77, -2.59, 19.29], [-4.77, -4.54, 19.29], [-7.95, -10.35, 21.14], [-4.78, -1.93, 21.11], [-6.35, -2.58, 22.02], [-6.34, -4.54, 22.06], [-6.33, -10.37, 23.92], [-3.23, -1.94, 23.85], [-4.76, -2.54, 24.92], [-4.69, -4.58, 24.86], [-6.37, -0.17, 7.65], [-6.36, -1.96, 7.38], [-1.59, -2.58, 8.19], [-1.59, -4.52, 8.26], [-1.59, -0.02, 10.16], [-1.59, -1.96, 10.11], [-3.18, -2.58, 11.02], [-3.18, -4.54, 11.02], [-6.36, -0.0, 12.86], [-6.36, -1.95, 12.86], [-1.59, -2.59, 13.78], [-1.59, -4.54, 13.78], [-1.59, -0.0, 15.62], [-1.59, -1.95, 15.62], [-3.18, -2.59, 16.54], [-3.18, -4.54, 16.54], [-6.36, -0.0, 18.38], [-6.36, -1.95, 18.38], [-1.59, -2.59, 19.29], [-1.59, -4.54, 19.29], [-4.76, -10.36, 21.15], [-1.59, -1.95, 21.13], [-3.2, -2.58, 22.0], [-3.19, -4.52, 21.98], [-9.53, -10.34, 24.01], [-6.33, -1.95, 23.86], [-1.62, -2.63, 24.59], [-1.61, -4.54, 24.67], [-3.18, -5.35, 7.65], [-3.18, -7.14, 7.38], [-4.77, -7.76, 8.19], [-4.77, -9.71, 8.26], [-4.77, -5.2, 10.16], [-4.77, -7.14, 10.11], [-6.36, -7.76, 11.02], [-6.37, -9.72, 11.02], [-3.18, -5.18, 12.86], [-3.18, -7.14, 12.86], [-4.77, -7.77, 13.78], [-4.77, -9.73, 13.78], [-4.77, -5.18, 15.62], [-4.77, -7.14, 15.62], [-6.36, -7.77, 16.54], [-6.36, -9.73, 16.54], [-3.18, -5.18, 18.38], [-3.18, -7.14, 18.38], [-4.77, -7.77, 19.29], [-4.77, -9.73, 19.29], [-4.78, -5.19, 21.11], [-4.79, -7.14, 21.12], [-6.39, -7.77, 22.04], [-6.36, -9.72, 22.08], [-3.18, -5.17, 23.77], [-3.27, -7.12, 23.81], [-4.82, -7.83, 24.77], [-4.78, -9.78, 24.9], [-6.37, -5.35, 7.65], [-6.36, -7.14, 7.38], [-7.95, -7.76, 8.19], [-7.96, -9.71, 8.26], [-7.96, -5.2, 10.16], [-7.96, -7.14, 10.11], [-3.18, -7.76, 11.02], [-3.18, -9.72, 11.02], [-6.36, -5.18, 12.86], [-6.36, -7.14, 12.86], [-7.96, -7.77, 13.78], [-7.96, -9.73, 13.78], [-7.96, -5.18, 15.62], [-7.96, -7.14, 15.62], [-3.18, -7.77, 16.54], [-3.18, -9.73, 16.54], [-6.36, -5.18, 18.38], [-6.36, -7.14, 18.38], [-7.96, -7.77, 19.29], [-7.96, -9.73, 19.29], [-7.94, -5.18, 21.12], [-7.97, -7.13, 21.12], [-3.19, -7.79, 22.01], [-3.17, -9.74, 22.12], [-6.32, -5.17, 23.92], [-6.41, -7.11, 23.85], [-8.06, -7.43, 24.85], [-7.85, -9.62, 24.94], [-6.97, -6.29, 48.62], [-2.77, -7.55, 48.56], [-2.07, -4.48, 47.85], [-7.45, -9.14, 47.73], [-2.05, -6.65, 46.39], [-3.05, -9.12, 46.36], [-6.84, -8.54, 45.49], [-4.51, -7.43, 45.38], [-6.83, -6.51, 44.13], [-2.62, -7.46, 43.96], [-2.04, -4.58, 43.15], [-7.55, -9.16, 43.03], [-8.39, -6.59, 41.79], [-3.05, -9.12, 41.61], [-6.81, -8.54, 40.79], [-4.48, -7.43, 40.67], [-6.83, -6.53, 39.43], [-2.62, -7.46, 39.24], [-2.04, -4.58, 38.43], [-7.55, -9.16, 38.31], [-8.39, -6.59, 37.07], [-3.05, -9.12, 36.89], [-6.81, -8.54, 36.07], [-4.48, -7.43, 35.95], [-6.83, -6.53, 34.71], [-2.62, -7.46, 34.52], [-2.04, -4.58, 33.71], [-7.55, -9.16, 33.59], [-8.39, -6.59, 32.35], [-3.05, -9.12, 32.17], [-6.84, -8.52, 31.36], [-4.49, -7.43, 31.29], [-6.84, -6.45, 29.92], [-2.62, -7.4, 29.78], [-2.13, -4.68, 29.08], [-7.42, -9.16, 28.92], [-2.12, -6.87, 27.35], [-3.19, -8.97, 27.62], [-7.13, -8.93, 26.53], [-5.41, -7.36, 27.1], [-3.79, -9.75, 48.62], [-2.77, -0.64, 48.56], [-5.25, -7.94, 47.85], [-1.09, -2.23, 47.73], [-5.24, -10.1, 46.39], [-3.05, -2.21, 46.36], [-6.84, -1.63, 45.49], [-4.51, -0.52, 45.38], [-3.64, -9.97, 44.13], [-2.62, -0.55, 43.96], [-5.22, -8.04, 43.15], [-1.19, -2.25, 43.03], [-5.2, -10.05, 41.79], [-3.05, -2.21, 41.61], [-6.81, -1.63, 40.79], [-4.48, -0.52, 40.67], [-3.65, -9.98, 39.43], [-2.62, -0.55, 39.24], [-5.22, -8.04, 38.43], [-1.19, -2.25, 38.31], [-5.2, -10.05, 37.07], [-3.05, -2.21, 36.89], [-6.81, -1.63, 36.07], [-4.48, -0.52, 35.95], [-3.65, -9.98, 34.71], [-2.62, -0.55, 34.52], [-5.22, -8.04, 33.71], [-1.19, -2.25, 33.59], [-5.2, -10.05, 32.35], [-3.05, -2.21, 32.17], [-6.83, -1.61, 31.37], [-4.49, -0.52, 31.24], [-3.65, -9.91, 29.93], [-2.62, -0.48, 29.79], [-5.21, -8.22, 29.23], [-1.22, -2.25, 29.0], [-5.07, -10.25, 27.14], [-3.11, -2.05, 27.5], [-6.95, -1.92, 26.8], [-4.92, -0.7, 26.75], [-3.79, -2.84, 48.62], [-5.96, -4.1, 48.56], [-5.25, -1.03, 47.85], [-4.27, -5.69, 47.73], [-5.24, -3.19, 46.39], [-6.24, -5.66, 46.36], [-3.66, -5.08, 45.49], [-1.33, -3.98, 45.38], [-3.64, -3.06, 44.13], [-5.8, -4.01, 43.96], [-5.22, -1.13, 43.15], [-4.37, -5.71, 43.03], [-5.2, -3.14, 41.79], [-6.23, -5.66, 41.61], [-3.63, -5.09, 40.79], [-1.3, -3.97, 40.67], [-3.65, -3.07, 39.43], [-5.8, -4.01, 39.24], [-5.22, -1.13, 38.43], [-4.37, -5.71, 38.31], [-5.2, -3.14, 37.07], [-6.23, -5.66, 36.89], [-3.63, -5.09, 36.07], [-1.3, -3.97, 35.95], [-3.65, -3.07, 34.71], [-5.8, -4.01, 34.52], [-5.22, -1.13, 33.71], [-4.37, -5.71, 33.59], [-5.2, -3.14, 32.35], [-6.23, -5.66, 32.17], [-3.64, -5.08, 31.37], [-1.32, -3.97, 31.27], [-3.68, -3.05, 30.02], [-5.81, -3.99, 29.88], [-5.26, -1.19, 29.06], [-4.29, -5.68, 29.03], [-5.15, -3.32, 27.65], [-6.47, -5.36, 27.66], [-4.15, -5.33, 26.45], [-1.87, -4.02, 26.76]], "relaxed_positions_A": [[-3.18, -0.17, 7.65], [-3.18, -1.96, 7.38], [-4.77, -2.58, 8.19], [-4.77, -4.52, 8.26], [-4.77, -0.02, 10.16], [-4.77, -1.96, 10.11], [-6.36, -2.58, 11.02], [-6.37, -4.54, 11.02], [-3.18, -0.0, 12.86], [-3.18, -1.95, 12.86], [-4.77, -2.59, 13.78], [-4.77, -4.54, 13.78], [-4.77, -0.0, 15.62], [-4.77, -1.95, 15.62], [-6.36, -2.59, 16.54], [-6.36, -4.54, 16.54], [-3.18, -0.0, 18.38], [-3.18, -1.95, 18.38], [-4.77, -2.59, 19.29], [-4.77, -4.54, 19.29], [-7.96, -10.35, 21.14], [-4.77, -1.93, 21.1], [-6.34, -2.59, 22.01], [-6.34, -4.54, 22.06], [-6.33, -10.36, 23.92], [-3.23, -1.94, 23.85], [-4.77, -2.53, 24.94], [-4.7, -4.57, 24.91], [-6.37, -0.17, 7.65], [-6.36, -1.96, 7.38], [-1.59, -2.58, 8.19], [-1.59, -4.52, 8.26], [-1.59, -0.02, 10.16], [-1.59, -1.96, 10.11], [-3.18, -2.58, 11.02], [-3.18, -4.54, 11.02], [-6.36, -0.0, 12.86], [-6.36, -1.95, 12.86], [-1.59, -2.59, 13.78], [-1.59, -4.54, 13.78], [-1.59, -0.0, 15.62], [-1.59, -1.95, 15.62], [-3.18, -2.59, 16.54], [-3.18, -4.54, 16.54], [-6.36, -0.0, 18.38], [-6.36, -1.95, 18.38], [-1.59, -2.59, 19.29], [-1.59, -4.54, 19.29], [-4.76, -10.36, 21.16], [-1.59, -1.94, 21.13], [-3.2, -2.58, 22.01], [-3.2, -4.52, 22.0], [-9.52, -10.35, 24.0], [-6.31, -1.95, 23.83], [-1.59, -2.6, 24.58], [-1.61, -4.52, 24.65], [-3.18, -5.35, 7.65], [-3.18, -7.14, 7.38], [-4.77, -7.76, 8.19], [-4.77, -9.71, 8.26], [-4.77, -5.2, 10.16], [-4.77, -7.14, 10.11], [-6.36, -7.76, 11.02], [-6.37, -9.72, 11.02], [-3.18, -5.18, 12.86], [-3.18, -7.14, 12.86], [-4.77, -7.77, 13.78], [-4.77, -9.73, 13.78], [-4.77, -5.18, 15.62], [-4.77, -7.14, 15.62], [-6.36, -7.77, 16.54], [-6.36, -9.73, 16.54], [-3.18, -5.18, 18.38], [-3.18, -7.14, 18.38], [-4.77, -7.77, 19.29], [-4.77, -9.73, 19.29], [-4.78, -5.2, 21.11], [-4.79, -7.14, 21.12], [-6.39, -7.77, 22.04], [-6.37, -9.72, 22.07], [-3.2, -5.16, 23.81], [-3.28, -7.11, 23.84], [-4.84, -7.85, 24.8], [-4.77, -9.78, 24.84], [-6.37, -5.35, 7.65], [-6.36, -7.14, 7.38], [-7.95, -7.76, 8.19], [-7.96, -9.71, 8.26], [-7.96, -5.2, 10.16], [-7.96, -7.14, 10.11], [-3.18, -7.76, 11.02], [-3.18, -9.72, 11.02], [-6.36, -5.18, 12.86], [-6.36, -7.14, 12.86], [-7.96, -7.77, 13.78], [-7.96, -9.73, 13.78], [-7.96, -5.18, 15.62], [-7.96, -7.14, 15.62], [-3.18, -7.77, 16.54], [-3.18, -9.73, 16.54], [-6.36, -5.18, 18.38], [-6.36, -7.14, 18.38], [-7.96, -7.77, 19.29], [-7.96, -9.73, 19.29], [-7.94, -5.18, 21.13], [-7.97, -7.13, 21.12], [-3.2, -7.79, 22.04], [-3.16, -9.73, 22.11], [-6.32, -5.17, 23.92], [-6.42, -7.1, 23.85], [-8.06, -7.43, 24.85], [-7.86, -9.63, 24.97], [-7.18, -6.29, 48.7], [-2.98, -7.54, 48.64], [-2.27, -4.48, 47.93], [-7.66, -9.14, 47.81], [-2.26, -6.64, 46.46], [-3.26, -9.11, 46.44], [-7.05, -8.53, 45.57], [-4.72, -7.42, 45.46], [-7.03, -6.51, 44.21], [-2.83, -7.46, 44.04], [-2.25, -4.58, 43.23], [-7.76, -9.16, 43.11], [-8.59, -6.59, 41.86], [-3.25, -9.11, 41.69], [-7.02, -8.54, 40.87], [-4.68, -7.42, 40.75], [-7.04, -6.52, 39.51], [-2.82, -7.46, 39.32], [-2.25, -4.58, 38.51], [-7.76, -9.16, 38.39], [-8.59, -6.59, 37.14], [-3.25, -9.11, 36.97], [-7.02, -8.54, 36.15], [-4.68, -7.42, 36.03], [-7.04, -6.52, 34.79], [-2.82, -7.46, 34.6], [-2.25, -4.58, 33.79], [-7.76, -9.16, 33.67], [-8.59, -6.59, 32.42], [-3.25, -9.11, 32.25], [-7.04, -8.54, 31.43], [-4.67, -7.44, 31.36], [-7.05, -6.5, 30.02], [-2.83, -7.38, 29.81], [-2.32, -4.59, 29.06], [-7.7, -9.15, 28.95], [-2.18, -6.85, 27.39], [-3.37, -8.93, 27.61], [-7.19, -8.96, 26.56], [-5.49, -7.36, 27.12], [-3.99, -9.74, 48.7], [-2.98, -0.63, 48.64], [-5.46, -7.93, 47.93], [-1.3, -2.23, 47.81], [-5.44, -10.1, 46.46], [-3.26, -2.2, 46.44], [-7.05, -1.62, 45.57], [-4.72, -0.51, 45.46], [-3.85, -9.96, 44.21], [-2.83, -0.55, 44.04], [-5.43, -8.03, 43.23], [-1.39, -2.25, 43.11], [-5.41, -10.04, 41.86], [-3.25, -2.2, 41.69], [-7.02, -1.63, 40.87], [-4.68, -0.51, 40.75], [-3.85, -9.98, 39.51], [-2.82, -0.55, 39.32], [-5.43, -8.03, 38.51], [-1.39, -2.25, 38.39], [-5.41, -10.04, 37.14], [-3.25, -2.2, 36.97], [-7.02, -1.63, 36.15], [-4.68, -0.51, 36.03], [-3.85, -9.98, 34.79], [-2.82, -0.55, 34.6], [-5.43, -8.03, 33.79], [-1.39, -2.25, 33.67], [-5.41, -10.04, 32.42], [-3.25, -2.2, 32.25], [-7.04, -1.64, 31.42], [-4.68, -0.5, 31.29], [-3.86, -9.94, 30.02], [-2.84, -0.49, 29.78], [-5.42, -8.17, 29.27], [-1.44, -2.25, 29.03], [-5.25, -10.25, 27.41], [-3.29, -2.24, 27.51], [-7.07, -1.82, 26.84], [-4.98, -0.74, 26.78], [-3.99, -2.83, 48.7], [-6.16, -4.09, 48.64], [-5.46, -1.02, 47.93], [-4.48, -5.68, 47.81], [-5.44, -3.18, 46.46], [-6.44, -5.66, 46.44], [-3.87, -5.08, 45.57], [-1.53, -3.97, 45.46], [-3.85, -3.05, 44.21], [-6.01, -4.0, 44.04], [-5.43, -1.12, 43.23], [-4.57, -5.7, 43.11], [-5.41, -3.13, 41.86], [-6.44, -5.66, 41.69], [-3.84, -5.08, 40.87], [-1.5, -3.96, 40.75], [-3.85, -3.07, 39.51], [-6.01, -4.0, 39.32], [-5.43, -1.12, 38.51], [-4.57, -5.7, 38.39], [-5.41, -3.13, 37.14], [-6.44, -5.66, 36.97], [-3.84, -5.08, 36.15], [-1.5, -3.96, 36.03], [-3.85, -3.07, 34.79], [-6.01, -4.0, 34.6], [-5.43, -1.12, 33.79], [-4.57, -5.7, 33.67], [-5.41, -3.13, 32.42], [-6.44, -5.66, 32.25], [-3.83, -5.09, 31.43], [-1.5, -3.98, 31.32], [-3.86, -3.04, 30.11], [-5.99, -4.0, 29.96], [-5.46, -1.15, 29.09], [-4.49, -5.66, 29.1], [-5.39, -3.29, 27.78], [-6.56, -5.4, 27.69], [-4.19, -5.27, 26.55], [-1.82, -4.0, 26.73]], "largest_force_eV_per_A": 0.07}, "notes_on_the_results": {"warnings": ["Alone, the slab of RuSi has states deep in its gap, as a face that isn't fully reconstructed does. Its bare levels, the dipole and the work may therefore be far from a real surface's, and so may the line-up where the crystals hardly bond.", "The joined cell has next to no gap in r²SCAN, so the offsets depend on how the states there are filled."]}, "run_times": ["structure search with the learned potential PET-MAD and D3 (232 atoms): 732 s on 16 vCPUs (AMD EPYC).", "r²SCAN+rVV10 potentials and edges of a bulk crystal in our DFT code, 2 runs (4 to 8 atoms): 6 s each on 16 vCPUs (AMD EPYC, Intel Xeon).", "HSE06 band edges of a bulk crystal in our DFT code, 2 runs (4 to 8 atoms): 9 s each on 16 vCPUs (AMD EPYC, Intel Xeon).", "r²SCAN+rVV10 relaxation of a slab in our DFT code, 3 runs (112 to 232 atoms): 95 to 2,751 s each on 16 vCPUs (AMD EPYC).", "r²SCAN+rVV10 single point of a slab in our DFT code, 3 runs (112 to 232 atoms): 57 to 460 s each on 16 vCPUs (AMD EPYC)."]}